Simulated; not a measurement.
{"title": "O dissolved in ZrN, between its sites and at its vacancies", "series": ["Light impurities in ZrN, at N vacancies", "Light impurities in ZrN, at Zr vacancies", "Light impurities in ZrN, between the sites", "O in conducting nitrides, at vacancies", "O in conducting nitrides, between the sites"], "method": "Plane-wave PAW DFT in VASP 6.6.1, in a neutral periodic cell of the ideal crystal, of fixed size, with no spin–orbit coupling. The supercells have no spin, though PBEsol tested the guest's main structures for a moment. The learned potentials PET-OMat-S 1.0 and PET-MAD-S 1.6 proposed structures and shaped the optimiser's steps, and give none of the values. r²SCAN relaxed them with quicker settings: a coarse 2×2×2 k-mesh, a smearing of 0.2 eV, a cutoff of 400 eV, and softer PAW datasets, some with fewer semicore shells. Those also gave the guest's force constants, by central differences with the host held still. Its final energies are single points at 500 eV, with the recommended or harder datasets, on a 6×6×6 mesh in the coarse mesh's density (Harris's energy), extrapolated from a smearing of 0.1 eV to none. For those each structure was given any symmetry that it had within 0.1 Å, and stretched to those datasets' lattice, which was relaxed at 800 eV. r²SCAN+rVV10, PBEsol and RPBE gave single points at those structures on the coarse mesh, stretched to each one's own lattice (for r²SCAN+rVV10 only to first order, by the pressure), and take r²SCAN's correction for the mesh and its force constants. Each relaxed its own gases and elements.", "search": "Each potential relaxed the guest from starts all over the crystal and within 2.8 Å of each vacancy, and shook the lowest forms. Forms with a neighbour of another element in the vacancy, and the guest at that neighbour's site, were also sought. r²SCAN screened the unlike low ones by single points, and relaxed the likeliest. A lower form can be missed, and the guest meets no other defect or guest. Twenty random cases were searched again, harder and from another seed but with the same potentials. They gave no lower interstitial, and one trap that was 0.04 eV lower. ", "definitions": "A solution energy is that of putting one guest atom in the crystal, in the lowest form found, and is positive where that costs energy. It's static unless it has the zero-point energies, of the guest and the gas alone. At a vacancy the guest may take the empty site or lie beside it, and the removed atom joins its own pure element (N₂ gas; hexagonal close-packed Zr), so those energies are lower in a crystal that is poor in that element, and the sites are not for one equilibrium. A binding energy is that gained when an interstitial guest meets a vacancy that is already there. A solubility is the guests per host atom in equilibrium with 1 bar of each named gas, for an ideal gas and guests that don't meet. Above about −2 it only says how far the guest's activity must fall for the solution to be dilute, and any compound that the guest forms with the host would cap it. Values at a temperature count the guest's own harmonic vibrations and its equivalent places, but not the host's vibrations, expansion, melting or changes of phase, which can be worth a decade or two. A relaxation volume is the defect's swelling of the crystal at a fixed shape: the rise in the cell's pressure times its volume, over the bulk modulus for an even scaling of the perfect crystal. A free crystal's can differ much where the crystal is anisotropic or its atoms shift under pressure, and a small one even in sign. The strain energy is roughly what the even swelling would release, and hasn't been taken off.", "known_errors": "We found no sound measurement for this sort of guest and host, so these values are unchecked. In tests, a still finer mesh moved solution and binding energies by up to 0.07 eV (6%) in eight cases, harder datasets at 600 eV by up to 0.04 eV (1%) in six, and a self-consistent density moved five solution energies by up to 0.03 eV (1%). Seventeen metals' vacancies were within 3% of a second program's. The fine mesh's own correction can be 0.6 eV (20 to 60%), so the other methods, which borrow it, aren't wholly independent. The cell's size wasn't tested. Relaxation volumes come from the coarse mesh, and were up to 12% off for five interstitials, and probably about 20% for copper's vacancy, though one doubtful test gave 50%.", "host": {"name": "ZrN", "structure": "rock salt", "space_group": "Fm-3m (225)", "r²SCAN lattice constants, Å": [4.586, 4.586, 4.586], "r²SCAN bulk modulus, under a uniform stretch with no relaxation, GPa": 263, "supercell": "128 sites, about 13 Å or more from their images", "formation energy, eV per atom": {"r²SCAN": -1.94, "r²SCAN+rVV10": -2.03, "PBEsol": -1.94, "RPBE": -1.55}, "r²SCAN mean Bader charges, e": {"Zr": 1.96, "N": -1.96}}, "forms": {"as an interstitial": {"solution energy, eV": {"from O₂ gas": {"static": {"r²SCAN": -0.77, "r²SCAN+rVV10": -0.85, "PBEsol": -0.32, "RPBE": -0.1}, "with zero-point energies": {"r²SCAN": -0.7, "r²SCAN+rVV10": -0.78, "PBEsol": -0.25, "RPBE": -0.02}}, "from H₂O, leaving H₂": {"static": {"r²SCAN": 1.71, "r²SCAN+rVV10": 1.64, "PBEsol": 2.32, "RPBE": 2.27}, "with zero-point energies": {"r²SCAN": 1.53, "r²SCAN+rVV10": 1.46, "PBEsol": 2.14, "RPBE": 2.1}}}, "agreement": "r²SCAN, r²SCAN+rVV10, PBEsol and RPBE put the static solution energy from O₂ gas from -0.85 to -0.10 eV, a spread of 97% of r²SCAN's value.", "log₁₀ of the solubility in this form": {"under O₂": {"100 °C": {"r²SCAN": 4.8, "r²SCAN+rVV10": 5.8, "PBEsol": -1.3, "RPBE": -4.3}, "400 °C": {"r²SCAN": 0.4, "r²SCAN+rVV10": 1.0, "PBEsol": -3.0, "RPBE": -4.7}, "800 °C": {"r²SCAN": -1.6, "r²SCAN+rVV10": -1.2, "PBEsol": -3.7, "RPBE": -4.8}}, "under H₂O and H₂": {"100 °C": {"r²SCAN": -23.4, "r²SCAN+rVV10": -22.4, "PBEsol": -31.6, "RPBE": -31.1}, "400 °C": {"r²SCAN": -14.1, "r²SCAN+rVV10": -13.6, "PBEsol": -18.6, "RPBE": -18.3}, "800 °C": {"r²SCAN": -9.6, "r²SCAN+rVV10": -9.3, "PBEsol": -12.5, "RPBE": -12.3}}}, "r²SCAN's lowest form": {"form": "The guest lies 1.99 Å from the nearest site, which is one of N.", "guest's nearest atoms' distances, Å": {"Zr": [2.03, 2.03, 2.03, 2.03], "N": [2.28, 2.28, 2.28, 2.28]}, "guest's Bader charge, e": -1.26, "guest's Bader volume, Å³": 7.7, "quanta of the guest's vibrations, meV": [81, 81, 81], "relaxation volume, Å³": 11.1, "strain energy of the fixed cell, eV": 0.07, "atoms around the guest (x y z from it, Å)": "Zr -1.17 -1.17 1.17; Zr -1.17 1.17 -1.17; Zr 1.17 -1.17 -1.17; Zr 1.17 1.17 1.17; N -1.32 -1.32 -1.32; N -1.32 1.32 1.32; N 1.32 -1.32 1.32; N 1.32 1.32 -1.32"}}, "at the N vacancy": {"lone vacancy's formation energy, eV": {"r²SCAN": 3.48, "r²SCAN+rVV10": 3.66, "PBEsol": 3.41, "RPBE": 2.63}, "solution energy, with the making of the vacancy, eV": {"from O₂ gas": {"static": {"r²SCAN": -1.44, "r²SCAN+rVV10": -1.42, "PBEsol": -1.41, "RPBE": -1.45}, "with zero-point energies": {"r²SCAN": -1.42, "r²SCAN+rVV10": -1.4, "PBEsol": -1.4, "RPBE": -1.43}}, "from H₂O, leaving H₂": {"static": {"r²SCAN": 1.05, "r²SCAN+rVV10": 1.07, "PBEsol": 1.22, "RPBE": 0.91}, "with zero-point energies": {"r²SCAN": 0.81, "r²SCAN+rVV10": 0.83, "PBEsol": 0.99, "RPBE": 0.69}}}, "binding energy, eV": {"static": {"r²SCAN": 4.15, "r²SCAN+rVV10": 4.23, "PBEsol": 4.5, "RPBE": 3.99}, "with zero-point energies": {"r²SCAN": 4.2, "r²SCAN+rVV10": 4.28, "PBEsol": 4.55, "RPBE": 4.04}}, "agreement": "r²SCAN, r²SCAN+rVV10, PBEsol and RPBE put the static binding energy from 3.99 to 4.50 eV, a spread of 12% of r²SCAN's value.", "log₁₀ of the vacancies per host atom that would trap half of the guests": {"100 °C": {"r²SCAN": -57.0, "r²SCAN+rVV10": -58.1, "PBEsol": -61.8, "RPBE": -54.9}, "400 °C": {"r²SCAN": -31.9, "r²SCAN+rVV10": -32.5, "PBEsol": -34.6, "RPBE": -30.7}, "800 °C": {"r²SCAN": -20.3, "r²SCAN+rVV10": -20.7, "PBEsol": -22.0, "RPBE": -19.5}}, "in r²SCAN": {"form": "The guest is on a site of N, 0.0 Å from its centre.", "guest's nearest atoms' distances, Å": {"Zr": [2.37, 2.37, 2.37, 2.37, 2.37, 2.37]}, "guest's Bader charge, e": -1.53, "guest's Bader volume, Å³": 11.8, "quanta of the guest's vibrations, meV": [44, 44, 44], "relaxation volume, Å³": 0.2, "strain energy of the fixed cell, eV": 0.0, "atoms around the guest (x y z from it, Å)": "Zr -2.37 0.00 0.00; Zr 0.00 -2.37 0.00; Zr 0.00 0.00 2.37; Zr 0.00 0.00 -2.37; Zr 0.00 2.37 0.00; Zr 2.37 0.00 0.00; N 0.00 2.29 2.29; N 0.00 -2.29 -2.29; N 2.29 0.00 2.29; N 2.29 -2.29 0.00; N -2.29 0.00 -2.29; N -2.29 2.29 0.00; N 2.29 2.29 0.00; N 2.29 0.00 -2.29; N 0.00 2.29 -2.29; N -2.29 -2.29 0.00; N -2.29 0.00 2.29; N 0.00 -2.29 2.29"}}, "at the Zr vacancy": {"lone vacancy's formation energy, eV": {"r²SCAN": 2.6, "r²SCAN+rVV10": 2.85, "PBEsol": 3.43, "RPBE": 2.4}, "solution energy, with the making of the vacancy, eV": {"from O₂ gas": {"static": {"r²SCAN": 1.67, "r²SCAN+rVV10": 1.83, "PBEsol": 2.87, "RPBE": 2.09}, "with zero-point energies": {"r²SCAN": 1.72, "r²SCAN+rVV10": 1.89, "PBEsol": 2.92, "RPBE": 2.14}}, "from H₂O, leaving H₂": {"static": {"r²SCAN": 4.16, "r²SCAN+rVV10": 4.32, "PBEsol": 5.5, "RPBE": 4.45}, "with zero-point energies": {"r²SCAN": 3.96, "r²SCAN+rVV10": 4.12, "PBEsol": 5.31, "RPBE": 4.26}}}, "binding energy, eV": {"static": {"r²SCAN": 0.15, "r²SCAN+rVV10": 0.17, "PBEsol": 0.24, "RPBE": 0.22}, "with zero-point energies": {"r²SCAN": 0.17, "r²SCAN+rVV10": 0.18, "PBEsol": 0.26, "RPBE": 0.24}}, "agreement": "r²SCAN, r²SCAN+rVV10, PBEsol and RPBE put the static binding energy from 0.15 to 0.24 eV, a spread of 60% of r²SCAN's value.", "log₁₀ of the vacancies per host atom that would trap half of the guests": {"100 °C": {"r²SCAN": -3.3, "r²SCAN+rVV10": -3.5, "PBEsol": -4.4, "RPBE": -4.2}, "400 °C": {"r²SCAN": -2.3, "r²SCAN+rVV10": -2.4, "PBEsol": -2.9, "RPBE": -2.8}, "800 °C": {"r²SCAN": -1.9, "r²SCAN+rVV10": -1.9, "PBEsol": -2.3, "RPBE": -2.2}}, "in r²SCAN": {"form": "The guest lies 1.62 Å from the nearest site, which is one of Zr. Site with no atom of its own within 0.7 Å: Zr (1.6 Å from the guest).", "guest's nearest atoms' distances, Å": {"Zr": [2.03, 2.03, 2.03], "N": [2.28, 2.28, 2.28, 2.5]}, "guest's Bader charge, e": -1.14, "guest's Bader volume, Å³": 10.2, "quanta of the guest's vibrations, meV": [58, 73, 73], "relaxation volume, Å³": 5.8, "strain energy of the fixed cell, eV": 0.02, "atoms around the guest (x y z from it, Å)": "Zr 0.92 1.28 1.28; Zr -1.28 1.28 -0.92; Zr -1.28 -0.92 1.28; N 1.09 1.67 -1.09; N 1.09 -1.09 1.67; N -1.67 -1.09 -1.09; N -1.45 1.45 1.45; N 3.31 -0.93 -0.93"}}}, "run_times": ["a perfect crystal, relaxed in r²SCAN in VASP, 3 runs (2 atoms): 53 to 218 s each on 32 vCPUs (AMD EPYC).", "a perfect crystal, relaxed in PBEsol in VASP, 2 runs (2 atoms): 59 to 96 s each on 32 vCPUs (AMD EPYC).", "a perfect crystal, relaxed in RPBE in VASP, 2 runs (2 atoms): 71 to 82 s each on 32 vCPUs (AMD EPYC).", "a perfect crystal, relaxed in r²SCAN+rVV10 in VASP, 2 runs (2 atoms): 97 to 293 s each on 32 vCPUs (AMD EPYC, Intel Xeon).", "a reference gas, relaxed in r²SCAN in VASP, with its vibrations, 4 runs (2 to 3 atoms): 197 to 478 s each on 16 vCPUs (AMD EPYC).", "a reference gas, relaxed in PBEsol in VASP, with its vibrations, 4 runs (2 to 3 atoms): 131 to 297 s each on 16 vCPUs (AMD EPYC, Intel Xeon).", "a reference gas, relaxed in RPBE in VASP, with its vibrations, 4 runs (2 to 3 atoms): 90 to 297 s each on 16 vCPUs (AMD EPYC, Intel Xeon).", "a reference gas, relaxed in r²SCAN+rVV10 in VASP, with its vibrations, 4 runs (2 to 3 atoms): 550 to 1,448 s each on 16 vCPUs (AMD EPYC).", "single points in r²SCAN and r²SCAN+rVV10 in VASP, with Bader charges by critic2, and r²SCAN's levels on the fine mesh, 7 runs (127 to 129 atoms): 4,235 to 10,946 s each on 32 vCPUs (AMD EPYC, Intel Xeon).", "a PBEsol single point in VASP, on the coarse mesh, 7 runs (127 to 129 atoms): 1,018 to 1,465 s each on 16 vCPUs (AMD EPYC, Intel Xeon).", "a RPBE single point in VASP, on the coarse mesh, 7 runs (127 to 129 atoms): 791 to 1,331 s each on 16 vCPUs (AMD EPYC, Intel Xeon).", "a search for forms and paths with the learned potential PET-OMat-S 1.0, which only proposes structures (129 atoms): 1,529 s on 8 vCPUs (AMD EPYC).", "a search for forms and paths with the learned potential PET-MAD-S 1.6, which only proposes structures (129 atoms): 1,202 s on 8 vCPUs (AMD EPYC).", "the choice of the next runs, with any further paths from the learned potential PET-OMat-S 1.0, 11 runs: 2 to 135 s each on 4 vCPUs (AMD EPYC, Intel Xeon).", "a r²SCAN single point in VASP, to screen a proposed structure, 25 runs (129 atoms): 698 to 2,030 s each on 16 vCPUs (AMD EPYC, Intel Xeon).", "a r²SCAN relaxation in VASP, with the guest's force constants, 3 runs (128 to 129 atoms): 3,315 to 4,143 s each on 32 vCPUs (AMD EPYC).", "a r²SCAN search for a saddle in VASP, with the guest's force constants and a descent to its ends, 4 runs (129 atoms): 2,402 to 20,579 s each on 32 vCPUs (AMD EPYC, Intel Xeon).", "a r²SCAN search for a saddle in VASP, from an elastic band, with the guest's force constants and a descent to its ends, 2 runs (129 atoms): 17,230 to 23,089 s each on 32 vCPUs (AMD EPYC, Intel Xeon).", "PBEsol single points in VASP, with and without spin, 4 runs (128 to 129 atoms): 2,461 to 3,110 s each on 16 vCPUs (AMD EPYC).", "a search for single sites' forms with the learned potential PET-MAD-S 1.6, which only proposes structures, 2 runs (127 atoms): 425 to 513 s each on 4 vCPUs (AMD EPYC).", "a search for single sites' forms with the learned potential PET-OMat-S 1.0, which only proposes structures, 2 runs (127 atoms): 421 to 538 s each on 4 vCPUs (AMD EPYC).", "a r²SCAN relaxation in VASP, 2 runs (127 atoms): 2,337 to 2,758 s each on 32 vCPUs (AMD EPYC).", "a search for the guest's forms at a vacancy with the learned potential PET-OMat-S 1.0, which only proposes structures, 4 runs (128 atoms): 119 to 201 s each on 8 vCPUs (AMD EPYC, Intel Xeon).", "a search for the guest's forms at a vacancy with the learned potential PET-MAD-S 1.6, which only proposes structures, 2 runs (128 atoms): 177 to 203 s each on 8 vCPUs (AMD EPYC)."]}